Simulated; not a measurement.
{"property": "energy of slip along a plane", "host": "Ir3Ta", "host_structure": "L1₂", "slip": "slip by 1/2[1 1 0] on (0 0 1)", "series": ["The slip by 1/2[1 1 0] on (0 0 1) in L1₂ crystals", "Slip in L1₂ Ir3Ta"], "definition": "It's the generalised stacking-fault energy: the excess over the perfect crystal, for each unit of area, as the crystal above a plane slips on that below. Its highest value is the unstable fault energy, and isn't a dislocation's Peierls barrier. On the straight path the atoms and the cell relax only along the normal. No atom relaxes along the vector, and the plane keeps its smallest cell, so a lower route may exist. Where the plane has unlike gaps between its layers of atoms, the curve is for one of them, which the structure shows.", "method": "r²SCAN, with plane waves and PAW, in a leaning periodic cell of 24 atoms with no vacuum, and one slip plane in its 23 Å. The learned potential PET-MAD mapped 121 shifts, up to 1.0 Å to either side of the straight path. It found no route over 4% lower, and r²SCAN's top fell by under 2% when it was shaken and freed sideways. The plane waves faded out smoothly about a cutoff of 570 eV, with Gaussian smearing of 0.2 eV, and energies are taken to zero width. It was relaxed on 9×9×1 k-points, and its energy is on 14×14×2. The DFT code's search for lower electronic states ran on each final structure, and included magnetic ones. PBEsol, RPBE and LDA repeated the highest points and the end as single points on r²SCAN's structures, at 330, 330 and 330 eV. The structures were scaled by 0.996 for PBEsol, 1.010 for RPBE and 0.991 for LDA, which brings the pure host to that functional's own volume. There is no spin–orbit coupling, and no vibration or temperature. Neighbours are listed out to 3.36 Å, or to 1.22 times the nearest one's distance if that is more.", "known_errors": "The energy of slip hasn't been checked against measurements. Cells half as long again moved six curves' tops by 0.3% on average. A search on a wider grid, with about four times the points, found no lower unbroken path for any of 20 curves drawn at random.", "geometry_r2SCAN": {"vector_in_the_printed_cells_ang": [-1.95, -1.95, 0.0], "its_length_ang": 2.757, "gap_between_the_atomic_planes_ang": 1.95}, "straight_path": {"highest_energy_mJ_per_m2": {"r2SCAN": 2041, "PBEsol": 2072, "RPBE": 1830, "LDA": 2081}, "agreement": "The methods agree on the sign. They span 251, or 13% of their mean size.", "its_share_of_the_vector": 0.53, "steepest_slope_r2SCAN_GPa": 24.83, "curve_r2SCAN": {"share_of_the_vector": [0.1, 0.2, 0.3, 0.4, 0.5, 0.53, 0.6, 0.7, 0.8, 0.9, 1.0], "energy_mJ_per_m2": [353, 1017, 1565, 1903, 2036, 2041, 2003, 1814, 1443, 950, 672], "restoring_stress_GPa": [22.14, 23.19, 15.99, 8.25, 1.45, -0.21, -3.86, -10.1, -16.56, -17.16, 0.0], "expansion_along_the_normal_ang": [0.04, 0.12, 0.19, 0.24, 0.26, 0.26, 0.25, 0.19, 0.12, 0.04, 0.01], "shortest_distance_across_the_plane_ang": ["Ir–Ir 2.67", "Ir–Ir 2.66", "Ir–Ir 2.67", "Ta–Ir 2.66", "Ta–Ir 2.66", "Ta–Ir 2.66", "Ta–Ir 2.66", "Ta–Ir 2.65", "Ta–Ir 2.65", "Ta–Ir 2.66", "Ta–Ir 2.74"]}, "at_the_highest_point_r2SCAN": {"on_the_coarser_mesh_mJ_per_m2": 2062, "nearest_inequivalent_atoms": [{"element": "Ir", "height_ang": -3.08, "neighbours_ang": "2 Ir at 2.732, 2 Ta at 2.753, 4 Ir at 2.757, 2 Ta at 2.763, 2 Ir at 2.765", "bader_charge_e": -0.6}, {"element": "Ir", "height_ang": -1.16, "neighbours_ang": "2 Ir at 2.683, 4 Ir at 2.732, 4 Ta at 2.757", "bader_charge_e": -0.7}, {"element": "Ta", "height_ang": -1.14, "neighbours_ang": "2 Ir at 2.658, 8 Ir at 2.755", "bader_charge_e": 1.72}, {"element": "Ir", "height_ang": 1.14, "neighbours_ang": "1 Ta at 2.658, 1 Ir at 2.683, 2 Ta at 2.690, 2 Ir at 2.721, 4 Ir at 2.757", "bader_charge_e": -0.55}, {"element": "Ta", "height_ang": 2.99, "neighbours_ang": "4 Ir at 2.690, 4 Ir at 2.757, 4 Ir at 2.798", "bader_charge_e": 1.77}, {"element": "Ir", "height_ang": 3.03, "neighbours_ang": "4 Ir at 2.721, 4 Ta at 2.757, 4 Ir at 2.766", "bader_charge_e": -0.56}], "cell_ang": [[3.899, 0.0, 0.0], [0.0, 3.899, 0.0], [-1.033, -1.033, 23.656]], "atoms_ang": ["Ir 0.000 1.950 0.931", "Ir 1.950 0.000 0.931", "Ir 1.950 1.950 2.879", "Ta 0.000 0.000 2.874", "Ir 0.000 1.950 4.829", "Ir 1.950 0.000 4.829", "Ir 1.950 1.950 6.770", "Ta 0.000 0.000 6.774", "Ir 0.000 1.950 8.731", "Ir 1.950 0.000 8.731", "Ir 1.950 1.950 10.646", "Ta 0.000 0.000 10.675", "Ir 2.866 0.916 12.946", "Ir 0.916 2.866 12.946", "Ir 0.916 0.916 14.845", "Ta 2.866 2.866 14.800", "Ir 2.866 0.916 16.807", "Ir 0.916 2.866 16.807", "Ir 0.916 0.916 18.743", "Ta 2.866 2.866 18.726", "Ir 2.866 0.916 20.692", "Ir 0.916 2.866 20.692", "Ir 0.916 0.916 22.638", "Ta 2.866 2.866 22.632"]}}, "energy_at_the_straight_path's_end_mJ_per_m2": {"r2SCAN": 672, "PBEsol": 636, "RPBE": 585, "LDA": 645}, "perfect_crystal_r2SCAN": {"space_group": "Pm-3m (221)", "unstrained_cell_to_which_the_indices_refer": {"a_ang": 3.899, "b_ang": 3.899, "c_ang": 3.899, "alpha": 90.0, "beta": 90.0, "gamma": 90.0}, "bulk_modulus_at_fixed_shape_and_sites_GPa": 349, "atoms": [{"element": "Ir", "neighbours_ang": "8 Ir at 2.757, 4 Ta at 2.757", "bader_charge_e": -0.6}, {"element": "Ta", "neighbours_ang": "12 Ir at 2.757", "bader_charge_e": 1.8}]}, "run_times": ["r²SCAN relaxation of the perfect crystal, in the DFT code (4 atoms): 40 s on 8 vCPUs (AMD EPYC).", "a search of paths of slip on the learned potential PET-MAD (12 atoms): 27 s on 16 vCPUs (Intel Xeon).", "r²SCAN single points of the perfect crystal, in the DFT code, in which at least one calculation stopped for want of memory (24 atoms): 475 s on 8 vCPUs (AMD EPYC).", "r²SCAN relaxations and single points along a slip, in the DFT code, 3 runs (24 atoms): 495 to 6,778 s each on 16 vCPUs (AMD EPYC, Intel Xeon 6975P-C).", "PBEsol search for the perfect crystal's volume, in the DFT code (4 atoms): 6 s on 8 vCPUs (AMD EPYC).", "PBEsol single points on r²SCAN's structures, in the DFT code (24 atoms): 246 s on 16 vCPUs (AMD EPYC 9755).", "RPBE search for the perfect crystal's volume, in the DFT code (4 atoms): 7 s on 8 vCPUs (AMD EPYC).", "RPBE single points on r²SCAN's structures, in the DFT code (24 atoms): 317 s on 16 vCPUs (Intel Xeon 6975P-C).", "LDA search for the perfect crystal's volume, in the DFT code (4 atoms): 5 s on 8 vCPUs (AMD EPYC).", "LDA single points on r²SCAN's structures, in the DFT code (24 atoms): 424 s on 16 vCPUs (Intel Xeon 6975P-C)."]}